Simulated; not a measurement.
{"material": "R-3c Al₂O₃(11-23) on Fm-3m RbI(100)", "family": "junctions of semiconductors and insulators", "design": {"substrate": "RbI", "film": "Al2O3", "fit": 1}, "method": "One abrupt interface between two stoichiometric slabs in vacuum, at 0 K, with the film strained to the substrate. Indices are on the axes of each space group's standard setting. Each crystal was relaxed beforehand in r²SCAN+rVV10 in VASP. The learned potential PET-MAD ranked its faces and endings, and with D3 chose the arrangement, and but for magnetic metals and some other magnets set the film's thinning and inner displacements and each slab's far face, which DFT holds as they are. r²SCAN+rVV10 in our DFT code (PAW, 480 eV, dipole correction) relaxed up to 6 Å on each side of the interface, and the same atoms of each slab alone, for up to three pairs of endings. The values are those of the pair with the highest work of separation less the cost of its two cuts, which is the potential's less what the bare slabs gain in DFT. Band edges are those of the unstrained bulk crystals in HSE06, plus any spin–orbit shift from r²SCAN in VASP, lined up by the atoms' potentials in each slab's middle, and followed to the interface along any field there.", "check_against_measurements": {"summary": "The valence offsets were compared with published measurements on 103 pairs, whatever face was measured, and the conduction offsets on 40, many of them derived from measured gaps. They were 0.91 and 0.93 eV off (root mean square). Half of the valence offsets were within 0.38 eV, but 19 missed by over 1 eV, and the worst by 3.9 eV. Sorted afterwards, those with a face that is said to be made neutral by a partly filled plane, or with a warning of a field, did no better than predicting no change, and those with a gap of over 6 eV were about 1.2 eV off. The work and the dipole are unchecked. About a fifth of the library was added after this comparison: most of its magnets, ordered alloys and semimetals, every crystal of over 24 atoms, and those with Pr, Nd or a noble gas.", "properties": {"valence offset": {"bar": "missed, with a mean error in a change of 0.92 eV, against a bar of 0.35 and 1.76 for predicting no change", "least_change_taken_as_resolved": "0.95 eV"}, "conduction offset": {"bar": "missed, with a mean error in a change of 0.70 eV, against a bar of 0.35 and 1.42 for predicting no change", "least_change_taken_as_resolved": "0.95 eV"}}}, "known_limit": "Our DFT code often warns that a k-mesh, which is shifted off Γ, lacks the crystal's symmetry. For 107 bulk crystals with that warning, the HSE06 gaps were within 0.1 eV of VASP's. Its effect on the slabs is untested.", "warnings": ["Nothing tests how far the two crystals would react in time, or whether this interface could be grown. Other faces, endings or oxygen contents can give very different values."], "caution": "Some of these results are doubtful; see the notes after them.", "substrate": {"formula": "RbI", "space_group": "Fm-3m", "lattice_lengths_A": [7.315, 7.315, 7.315], "face": "(100)", "cells_in_the_ending": 1, "outer_planes_before_relaxing": "RbI, RbI at 3.7 Å", "on_the_relaxed_bare_face": "each element's outermost atom lies at a depth of 0.0 Å for I and 0.0 Å for Rb", "hse06_gap_eV": 4.61, "r2scan_rvv10_gap_without_spin_orbit_coupling_eV": 4.42, "spin_orbit_coupling_included": true, "bare_ionisation_energy_eV": 5.9, "bare_electron_affinity_eV": 1.29}, "film": {"formula": "Al2O3", "space_group": "R-3c", "lattice_lengths_A": [4.749, 4.749, 12.952], "face": "(11-23)", "cells_in_the_ending": 1, "outer_planes_before_relaxing": "Al, AlO₃ at 0.8 Å, AlO₃ at 1.1 Å, Al₂ at 2.0 Å (the cut goes through a plane of Al₂, and leaves it partly filled, with Al)", "on_the_relaxed_bare_face": "each element's outermost atom lies at a depth of 0.0 Å for O and 0.1 Å for Al", "note": "The lattice lengths are the unstrained crystal's, and the bare levels the strained film's.", "hse06_gap_eV": 8.2, "r2scan_rvv10_gap_without_spin_orbit_coupling_eV": 7.18, "spin_orbit_coupling_included": false, "bare_ionisation_energy_eV": 7.77, "bare_electron_affinity_eV": -0.43}, "fit": "2 cells of Al₂O₃(11-23) on 3 of RbI(100), with [01-1-1] along [011], in 80.3 Å² and 190 atoms; the film is strained by +2.3% and −3.2% in the plane and +0.5% along its normal", "values": {"valence_offset_eV": -1.08, "conduction_offset_eV": 2.51, "work_of_separation_J_per_m2": 0.77, "shortest_distance_across_A": 2.63, "interface_dipole_eV": 0.78, "alignment": "straddling (type I), with the lower conduction edge in RbI and the higher valence edge in RbI"}, "standard_errors": {}, "definitions": {"valence_offset_eV": "The film's valence edge less the substrate's.", "conduction_offset_eV": "The film's conduction edge less the substrate's.", "work_of_separation_J_per_m2": "The energy to part the interface into two relaxed slabs, with the film still strained.", "shortest_distance_across_A": "The shortest distance between an atom of the substrate and one of the film.", "interface_dipole_eV": "How far joining raises the film's levels against the substrate's, from where a common vacuum level puts them."}, "search": ["the learned potential PET-MAD, with D3's dispersion, relaxed 32 placings, and has a work of separation of 0.78 J/m² for this one", "RbI ends, before relaxing and in one cell of its face, in RbI, RbI at 3.7 Å", "Al₂O₃ ends, before relaxing and in one cell of its face, in Al, AlO₃ at 0.8 Å, AlO₃ at 1.1 Å, Al₂ at 2.0 Å (the cut goes through a plane of Al₂, and leaves it partly filled, with Al)"], "other_endings": [], "bonding": "shortest distance across 2.63 Å (Al–I, the film's atom first); contacts within 1.17 times their covalent radii and 0.7 Å of both atoms' shortest: Al–I 2.5 per nm² at 2.63–2.66 Å, O–Rb 10.0 per nm² at 2.71–3.10 Å, Al–Rb 1.2 per nm² at 3.29 Å", "structure": {"cell_A": [[5.173, 0.0, 0.0], [0.0, 15.518, 0.0], [0.0, 0.0, 46.08]], "symbols": "Rb I Rb I Rb I Rb I Rb I Rb I Rb I Rb I Rb I Rb I Rb I Rb I Rb I Rb I Rb I Al O Al O O Al O O O Al Al O O O Al Al O O O Al Al O O O Al Al O O O Al Al O O O Al Al O O O Al Al O O O Al Al O O O Al Al O Al O O Al O O O Al Al O O O Al Al O O O Al Al O O O Al Al O O O Al Al O Al O O Al O O O Al Al O O O Al Al O O O Al Al O O O Al Al O O O Al Al O O O Al Al O O O Al Al O O O Al Al O O O Al Al O Al O O Al O O O Al Al O O O Al Al O O O Al Al O O O Al Al O O O Al", "substrate_atoms": 30, "positions_from_the_learned_potential_A": [[0.0, 0.0, 6.75], [2.59, 2.59, 6.73], [2.6, 2.6, 10.39], [5.17, 0.0, 10.4], [0.0, 0.0, 14.05], [2.59, 2.59, 14.05], [2.58, 2.53, 17.65], [5.13, 0.01, 17.75], [4.86, 15.04, 21.59], [2.26, 1.74, 21.29], [0.0, 5.18, 6.75], [2.59, 7.76, 6.73], [2.6, 7.77, 10.39], [5.17, 5.17, 10.4], [0.0, 5.17, 14.05], [2.59, 7.76, 14.05], [2.56, 7.81, 17.78], [0.02, 5.13, 18.03], [2.07, 5.19, 21.86], [4.7, 7.8, 21.32], [0.0, 10.35, 6.75], [2.59, 12.94, 6.73], [2.6, 12.94, 10.39], [5.17, 10.35, 10.4], [0.0, 10.35, 14.05], [2.59, 12.93, 14.05], [2.55, 12.93, 17.52], [5.13, 10.36, 17.76], [4.79, 11.2, 21.91], [2.23, 13.02, 20.92], [2.82, 13.24, 39.29], [1.14, 13.02, 39.35], [1.07, 8.78, 39.01], [1.97, 10.39, 39.18], [2.72, 8.02, 39.17], [0.51, 11.38, 38.85], [4.79, 9.8, 39.07], [4.02, 12.19, 38.82], [0.23, 7.16, 38.93], [3.51, 6.81, 38.2], [3.28, 9.53, 38.18], [1.42, 8.82, 37.19], [2.26, 6.15, 37.04], [0.5, 11.5, 37.01], [3.89, 12.28, 36.96], [0.72, 7.23, 36.78], [2.37, 13.36, 36.91], [4.11, 8.01, 36.87], [3.13, 10.67, 36.69], [1.37, 10.18, 36.02], [0.93, 12.9, 35.79], [4.28, 12.4, 35.12], [5.08, 9.7, 34.97], [0.7, 7.3, 34.97], [4.03, 8.11, 34.98], [3.57, 10.79, 34.72], [2.52, 9.2, 34.73], [1.73, 11.6, 34.74], [3.32, 6.5, 34.56], [1.54, 6.02, 33.93], [1.08, 8.7, 33.68], [4.48, 8.22, 33.05], [2.69, 13.27, 32.88], [3.48, 10.88, 32.88], [1.63, 11.69, 32.89], [3.77, 6.61, 32.63], [0.13, 12.78, 32.64], [1.93, 7.42, 32.65], [0.92, 10.08, 32.47], [4.32, 9.6, 31.84], [3.86, 12.28, 31.59], [2.08, 11.8, 30.96], [2.88, 9.09, 30.79], [3.67, 6.7, 30.78], [1.83, 7.51, 30.8], [1.37, 10.19, 30.54], [0.32, 8.6, 30.55], [4.7, 11.0, 30.56], [1.12, 5.9, 30.38], [1.93, 13.18, 29.75], [4.05, 8.1, 29.5], [2.27, 7.62, 28.87], [4.6, 11.09, 28.71], [0.49, 12.67, 28.7], [1.27, 10.28, 28.69], [1.59, 5.99, 28.43], [3.1, 12.19, 28.45], [4.92, 6.83, 28.49], [3.91, 9.48, 28.3], [2.12, 9.0, 27.66], [1.64, 11.7, 27.39], [5.07, 11.21, 26.72], [0.68, 8.5, 26.59], [1.49, 6.08, 26.57], [4.86, 6.92, 26.67], [4.34, 9.59, 26.39], [3.33, 7.99, 26.39], [2.52, 10.4, 26.41], [1.56, 13.09, 26.21], [4.89, 12.46, 25.31], [1.99, 7.43, 25.27], [0.17, 6.98, 24.62], [3.4, 12.09, 24.36], [4.15, 9.64, 24.53], [2.45, 10.51, 24.59], [1.93, 13.18, 24.35], [1.02, 11.58, 24.22], [2.84, 6.18, 24.3], [1.72, 8.9, 24.08], [0.04, 8.51, 23.79], [0.24, 5.48, 39.29], [3.72, 5.26, 39.35], [3.66, 1.02, 39.01], [4.56, 2.63, 39.18], [0.13, 0.26, 39.17], [3.1, 3.62, 38.85], [2.2, 2.05, 39.07], [1.43, 4.43, 38.82], [2.82, 14.92, 38.93], [0.92, 14.57, 38.2], [0.69, 1.77, 38.18], [4.01, 1.06, 37.19], [4.85, 13.91, 37.04], [3.08, 3.74, 37.01], [1.31, 4.52, 36.96], [3.3, 14.99, 36.78], [4.95, 5.6, 36.91], [1.53, 0.25, 36.87], [0.54, 2.91, 36.69], [3.95, 2.42, 36.02], [3.52, 5.14, 35.79], [1.7, 4.64, 35.12], [2.5, 1.94, 34.97], [3.28, 15.06, 34.97], [1.44, 0.35, 34.98], [0.99, 3.03, 34.72], [5.11, 1.44, 34.73], [4.32, 3.84, 34.74], [0.73, 14.26, 34.56], [4.13, 13.78, 33.93], [3.67, 0.94, 33.68], [1.89, 0.46, 33.05], [0.1, 5.52, 32.88], [0.89, 3.12, 32.88], [4.22, 3.93, 32.89], [1.18, 14.36, 32.63], [2.71, 5.02, 32.64], [4.51, 15.18, 32.65], [3.51, 2.32, 32.47], [1.73, 1.84, 31.84], [1.27, 4.52, 31.59], [4.67, 4.04, 30.96], [0.29, 1.34, 30.79], [1.08, 14.46, 30.78], [4.41, 15.27, 30.8], [3.96, 2.43, 30.54], [2.9, 0.84, 30.55], [2.12, 3.24, 30.56], [3.7, 13.66, 30.38], [4.51, 5.42, 29.75], [1.46, 0.34, 29.5], [4.86, 15.38, 28.87], [2.02, 3.33, 28.71], [3.07, 4.91, 28.7], [3.86, 2.52, 28.69], [4.17, 13.75, 28.4], [0.51, 4.42, 28.48], [2.33, 14.58, 28.48], [1.32, 1.72, 28.3], [4.68, 1.22, 27.64], [4.23, 3.93, 27.43], [2.47, 3.45, 26.76], [3.25, 0.73, 26.57], [4.05, 13.85, 26.52], [2.25, 14.67, 26.67], [1.74, 1.83, 26.43], [0.72, 0.22, 26.39], [5.09, 2.65, 26.42], [4.15, 5.32, 26.28], [2.27, 4.69, 25.37], [4.56, 15.18, 25.22], [2.75, 14.81, 24.39], [0.8, 4.37, 24.35], [1.57, 1.94, 24.63], [5.07, 2.77, 24.6], [4.5, 5.39, 24.5], [3.6, 3.82, 24.24], [0.24, 13.95, 24.23], [4.38, 1.17, 24.07], [2.67, 0.97, 23.78]], "relaxed_positions_A": [[0.0, 0.0, 6.75], [2.59, 2.59, 6.73], [2.6, 2.6, 10.39], [5.17, 0.0, 10.4], [0.0, 0.0, 14.05], [2.59, 2.59, 14.05], [2.57, 2.52, 17.67], [5.13, -0.0, 17.72], [4.85, 15.02, 21.63], [2.25, 1.72, 21.28], [0.0, 5.18, 6.75], [2.59, 7.76, 6.73], [2.6, 7.77, 10.39], [5.17, 5.17, 10.4], [0.0, 5.17, 14.05], [2.59, 7.76, 14.05], [2.56, 7.82, 17.81], [0.0, 5.13, 18.0], [2.07, 5.16, 21.89], [4.71, 7.77, 21.33], [0.0, 10.35, 6.75], [2.59, 12.94, 6.73], [2.6, 12.94, 10.39], [5.17, 10.35, 10.4], [0.0, 10.35, 14.05], [2.59, 12.93, 14.05], [2.56, 12.93, 17.51], [5.14, 10.35, 17.72], [4.78, 11.19, 21.94], [2.22, 13.0, 20.9], [2.82, 13.24, 39.29], [1.14, 13.02, 39.35], [1.07, 8.78, 39.01], [1.97, 10.39, 39.18], [2.72, 8.02, 39.17], [0.51, 11.38, 38.85], [4.79, 9.81, 39.07], [4.02, 12.19, 38.82], [0.23, 7.16, 38.93], [3.51, 6.81, 38.2], [3.28, 9.53, 38.18], [1.42, 8.82, 37.19], [2.26, 6.16, 37.03], [0.5, 11.5, 37.0], [3.89, 12.28, 36.96], [0.72, 7.23, 36.78], [2.37, 13.36, 36.91], [4.11, 8.01, 36.87], [3.13, 10.67, 36.69], [1.37, 10.18, 36.02], [0.93, 12.9, 35.79], [4.28, 12.4, 35.12], [5.08, 9.7, 34.97], [0.7, 7.3, 34.96], [4.03, 8.12, 34.98], [3.57, 10.79, 34.72], [2.52, 9.2, 34.73], [1.73, 11.6, 34.74], [3.32, 6.5, 34.56], [1.54, 6.02, 33.93], [1.08, 8.7, 33.68], [4.48, 8.22, 33.05], [2.69, 13.28, 32.88], [3.48, 10.88, 32.87], [1.63, 11.69, 32.89], [3.77, 6.61, 32.63], [0.13, 12.78, 32.64], [1.93, 7.42, 32.65], [0.92, 10.08, 32.47], [4.32, 9.6, 31.84], [3.86, 12.28, 31.59], [2.08, 11.8, 30.96], [2.88, 9.1, 30.79], [3.67, 6.7, 30.78], [1.83, 7.51, 30.8], [1.37, 10.19, 30.54], [0.32, 8.6, 30.55], [4.7, 11.0, 30.55], [1.12, 5.9, 30.38], [1.93, 13.18, 29.75], [4.05, 8.1, 29.5], [2.27, 7.62, 28.87], [4.6, 11.09, 28.71], [0.49, 12.68, 28.7], [1.27, 10.28, 28.69], [1.58, 5.99, 28.43], [3.1, 12.19, 28.45], [4.91, 6.83, 28.48], [3.91, 9.48, 28.29], [2.12, 9.0, 27.66], [1.65, 11.71, 27.39], [5.07, 11.22, 26.72], [0.69, 8.5, 26.59], [1.49, 6.08, 26.57], [4.86, 6.92, 26.67], [4.34, 9.6, 26.39], [3.33, 7.99, 26.39], [2.52, 10.4, 26.41], [1.56, 13.09, 26.2], [4.89, 12.47, 25.32], [1.99, 7.43, 25.27], [0.17, 6.98, 24.62], [3.4, 12.1, 24.36], [4.15, 9.65, 24.53], [2.45, 10.51, 24.59], [1.93, 13.18, 24.35], [1.02, 11.58, 24.22], [2.84, 6.19, 24.3], [1.73, 8.91, 24.07], [0.04, 8.52, 23.81], [0.24, 5.48, 39.29], [3.73, 5.27, 39.35], [3.66, 1.02, 39.01], [4.56, 2.63, 39.18], [0.13, 0.26, 39.17], [3.1, 3.62, 38.85], [2.2, 2.05, 39.07], [1.43, 4.43, 38.82], [2.82, 14.92, 38.93], [0.92, 14.57, 38.2], [0.7, 1.77, 38.18], [4.01, 1.06, 37.19], [4.85, 13.92, 37.03], [3.08, 3.74, 37.0], [1.31, 4.52, 36.96], [3.3, 14.99, 36.78], [4.95, 5.6, 36.91], [1.53, 0.25, 36.87], [0.54, 2.91, 36.69], [3.95, 2.42, 36.02], [3.52, 5.14, 35.79], [1.7, 4.64, 35.12], [2.5, 1.94, 34.97], [3.28, 15.06, 34.96], [1.44, 0.36, 34.98], [0.99, 3.03, 34.72], [5.11, 1.44, 34.73], [4.32, 3.84, 34.74], [0.73, 14.26, 34.56], [4.13, 13.78, 33.93], [3.67, 0.94, 33.68], [1.89, 0.46, 33.05], [0.1, 5.52, 32.88], [0.89, 3.12, 32.87], [4.22, 3.94, 32.89], [1.18, 14.37, 32.63], [2.71, 5.02, 32.64], [4.51, 15.18, 32.65], [3.51, 2.32, 32.47], [1.73, 1.84, 31.84], [1.27, 4.52, 31.59], [4.67, 4.04, 30.96], [0.29, 1.34, 30.79], [1.08, 14.46, 30.78], [4.41, 15.27, 30.8], [3.96, 2.43, 30.54], [2.9, 0.84, 30.55], [2.12, 3.24, 30.55], [3.7, 13.66, 30.38], [4.51, 5.42, 29.75], [1.47, 0.34, 29.5], [4.86, 15.38, 28.87], [2.02, 3.33, 28.71], [3.07, 4.92, 28.7], [3.86, 2.52, 28.69], [4.17, 13.76, 28.4], [0.52, 4.42, 28.47], [2.33, 14.58, 28.48], [1.32, 1.72, 28.3], [4.68, 1.22, 27.64], [4.23, 3.93, 27.43], [2.47, 3.45, 26.75], [3.25, 0.73, 26.56], [4.05, 13.86, 26.52], [2.25, 14.68, 26.67], [1.74, 1.83, 26.42], [0.72, 0.22, 26.39], [5.09, 2.65, 26.42], [4.15, 5.31, 26.28], [2.28, 4.7, 25.37], [4.56, 15.19, 25.22], [2.76, 14.82, 24.39], [0.81, 4.37, 24.36], [1.58, 1.95, 24.63], [5.07, 2.78, 24.59], [4.5, 5.39, 24.49], [3.61, 3.82, 24.22], [0.24, 13.96, 24.23], [4.39, 1.17, 24.06], [2.68, 0.98, 23.79]], "largest_force_eV_per_A": 0.044}, "notes_on_the_results": {"warnings": ["Al₂O₃'s bare levels, and so the dipole, are those of its partly filled plane, and may be far from a real surface's. So may the line-up, where the crystals hardly bond.", "The joined cell has rearranged, moving an atom of Rb in RbI by 2.1 Å, and another search could end elsewhere."]}, "run_times": ["structure search with the learned potential PET-MAD and D3 (190 atoms): 688 s on 16 vCPUs (Intel Xeon).", "r²SCAN+rVV10 potentials and edges of a bulk crystal in our DFT code, 2 runs (2 to 10 atoms): 3 to 8 s each on 16 vCPUs (AMD EPYC).", "HSE06 band edges of a bulk crystal in our DFT code, 2 runs (2 to 10 atoms): 5 to 20 s each on 16 vCPUs (AMD EPYC, Intel Xeon).", "r²SCAN+rVV10 relaxation of a slab in our DFT code, 3 runs (30 to 190 atoms): 24 to 748 s each on 16 vCPUs (AMD EPYC, Intel Xeon).", "r²SCAN+rVV10 single point of a slab in our DFT code, 3 runs (30 to 190 atoms): 19 to 260 s each on 16 vCPUs (AMD EPYC)."]}